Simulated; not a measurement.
{"film": "amorphous In–Ga–Zn oxide (In:Ga:Zn = 1:3:6)", "defect": "one added O", "series": "Added O atoms in amorphous In–Ga–Zn oxide (In:Ga:Zn = 1:3:6), from site to site", "method": "Plane-wave PAW DFT in our DFT code, at the one k-point (¼, ¼, ¼) and at the film's own fixed lattice. r²SCAN found the structures, with the middle of a smooth cutoff at 330 eV in the searches and then at 540 eV. HSE06, DD-PBE0 and HISS are single points at those structures, at 510 eV. DD-PBE0 has 1/ε∞ = 0.288 of exact exchange, by the film's calculated ε∞, and HISS is a double range-separated hybrid. An even number of electrons was relaxed without spin, and then tested for a lower magnetic state in r²SCAN, but in the hybrids only at a peroxide's saddles with a narrow gap. \"HSE06, relaxed\" is no single point, but has each structure converged again in HSE06. At each charge DFT relaxed starting structures about the site. Where a first round of those gave a form of the wanted sort, with an even number of electrons, a learned potential proposed more. The lowest form of that sort was taken, which needn't be the lowest in the cell. Where hops were searched, it then settled, step by step, into any lower minimum that it reaches with its charge kept, either over less than 0.2 eV or, if that minimum is no hop away, by a way no higher than its lowest hop. The film wasn't annealed about it. At −2 the added O is an oxide ion like the rest, and is taken to be the one that is left over when all O are matched to the perfect film's sites by the least movement. At 0 two O are bonded, as a peroxide. The first starts lay within about 3.5 Å of the chosen O, and were followed wherever they relaxed to. The charge −1, which has one hole within 4.2 Å of the added O, was searched from their forms. A single hole counts as trapped if two atoms have at least 0.45 of its spin in r²SCAN, by Hirshfeld's moments. r²SCAN tends to spread a hole, and to distort the film too little about it. It may find none where a hybrid would, and the hybrids' single points may bind one too weakly. That, or a missed form, would make the correlation energy U too low. So a hole was also relaxed in HSE06 directly, with the metals pushed back from one O near the defect, and the spin set there. It began from r²SCAN's lowest minimum, or from the form with no hole, and r²SCAN's starts may include its result. In \"HSE06, relaxed\", levels and comparisons between sites take the lower of the two forms, unless that hole went over 4.2 Å away. Where it's over 0.1 eV the lower, those comparisons leave out the other methods' values that involve this charge, as a film's means always do. They leave out those values in every method where HSE06's hole didn't stay at the defect, and r²SCAN's lies over 0.2 eV above one that spread or went elsewhere. A hop moves the defect by over 1.5 Å, or changes which anions are bonded to each other. It keeps its charge all the way, and in r²SCAN has a barrier back of at least 0.15 eV. Ways on which the charge leaves for a band weren't aimed at, and don't count. An oxide ion often moves by pushing on the next, so any O within 3 Å of it may make that move. But where the spare's own place moves no more than 1.5 Å, it's called a rearrangement, and isn't ranked among the ion's hops. A peroxide's paths were searched without spin, so a lower one on which its two holes part would be missed. A hop's barrier is r²SCAN's highest saddle over the start, with no zero-point energy or correction for images. Where it has several, those within 0.1 eV of that one were tested too, and some lower ones, as where its prefactor is large. So was every saddle at which a peroxide's bond is over 1.6 Å long, or shared with a third O, as the hybrids raise those. Its rate adds the waiting time over any of them that lengthens the wait by a quarter or more in some method. An untested one may still be the slowest. A rate is along that one way, and counts no time in any minimum but the start. A hop's end may fall further. A single hop may be undone, so these aren't the activation energies of diffusion. Climbing-image nudged elastic bands (NEBs) ran towards the likeliest neighbouring minima. A saddle was sought at each hump, and any that converged was relaxed down both sides, until saddles, or NEBs with no hump, joined the two ends, or a few rounds had run. The lowest hops found are given, with each sort of end in turn. Rates are from harmonic transition-state theory with quantum modes and no thermal expansion, times Skodje and Truhlar's tunnelling factor for a parabolic barrier. A prefactor is one saddle's rate divided by exp(−barrier/kT), so it includes the zero-point energy, which the barrier leaves out. Every method's rate has r²SCAN's prefactor, in which any other mode within 15 cm⁻¹ of zero counts as 15. The modes are the whole cell's, at the lower cutoff. Structures and charges are r²SCAN's. A way that was still unjoined after a few rounds of NEBs was dropped, unless those put it under every joined hop, in which case more were run. In, Ga and Zn count as bonded to O, F or N within 2.65, 2.35 and 2.5 Å, and to Cl within 0.35 more. Two anions are bonded within 2.1 Å, or 2.3 with Cl. A metal's count of O leaves out an added O₂. Its bond to O is broken or made if it passes that length by 0.15 Å on both sides.", "film's_making": "The film is modelled by 8 cubic, periodic and stoichiometric cells of 154 atoms, with no surface and no hydrogen of their own. A learned potential cooled each from a melt, at 10 K/ps from 1,900 to 700 K, at no pressure. r²SCAN relaxed the cells to zero pressure, though a cube keeps a shear stress of about 1 GPa, and aged them: it put a vacancy (neutral, and +2) or a proton at each O, or a hydride beside each metal atom, relaxed, undid that and relaxed again, and kept any form that was over 0.04 eV lower with no O–O or metal–metal bond. A wider search can still find lower ones. A sputtered or ALD film isn't made so, and its structure may differ.", "known_errors": "At 14 sites of seven such defects in two compositions, r²SCAN's search was repeated with about twice the starts and paths. Two, of F and Cl in an O's place, found lower starts and hadn't ended. Of the others' 14 lowest barriers, eight stayed within 0.05 eV, and six fell, by 3 to 23%, so a lower hop is often missed. Converged again in cells four times as large, in r²SCAN at the lower cutoff, 13 barriers moved by 0.06 eV (root mean square; 4% of their mean), and one of them by about 20%. Another, which moves 26 atoms, didn't converge there. At the same structures, 94 r²SCAN barriers, none of them O₂'s, differed in VASP by 0.05 eV (root mean square; 4% of their mean), and the oxide ion's by 9%. Against the RPA at the same structures, 131 barriers of F, Cl, N₂ and the oxide ion differed by 8% in r²SCAN, 4% in HSE06, 5% in DD-PBE0 and 14% in HISS (root mean squares, over their mean of 1.3 eV). But 31 of a peroxide were on average 5% under the RPA's in r²SCAN, and 28% over it in HSE06, 33% in DD-PBE0 and 55% in HISS. These defects' prefactors weren't tested, and nor was the harmonic approximation.", "lab_check": "We know of no measured barrier or rate that is surely this defect's, so these values are unchecked.", "cell": {"atoms": "In7 Ga21 Zn42 O84", "side_Å": 12.47, "film's_density_g/cm³": 5.44}, "site": "cell 4, site 108, an O that was chosen at random, apart from its cell's others, though its defect then led to a lower form of the cell", "charges": [{"charge": "−2", "start": {"it_is": "an oxide ion", "its_anions": [{"atom": "O", "its_metals_(and_how_many_O_each_has)": "Ga at 1.80 Å (4 O), Zn at 1.90 Å (4 O), Zn at 1.96 Å (5 O)", "Bader_charge_e": -1.29}]}, "other_charges'_lowest_forms,_with_electrons_at_the_conduction_edge": {"0": {"away_Å": 1.7, "over_this_start,_with_that_move_but_no_barrier_eV": {"r²SCAN": 2.11, "HSE06": 2.5, "DD-PBE0": 3.37, "HISS": 3.25, "HSE06, relaxed": 2.52}}, "−1": {"away_Å": 0.6, "over_this_start,_with_that_move_but_no_barrier_eV": {"r²SCAN": 1.31, "HSE06": 1.75, "DD-PBE0": 2.21, "HISS": 2.25, "HSE06, relaxed": 1.75}}}, "search": "43 relaxations at neighbouring places, 23 NEBs and 19 saddles, some of which may be the same", "hops": [{"hop": "the spare oxide ion moves on", "the_spare's_place_moves,_whichever_O_takes_it,_by_Å": 6.04, "saddles_on_the_way": 1, "film's_change": {"furthest_move": "O by 1.74 Å", "move_over_0.5_Å": "6 O and 4 Zn", "bonds_broken": "1 Ga–O and 5 Zn–O", "bonds_made": "2 Ga–O and 5 Zn–O"}, "saddle": {"its_unstable_mode_moves_most": "O", "moving_O's_metals": "Zn at 1.96 Å (4 O), Zn at 1.98 Å (5 O), Zn at 2.22 Å (5 O)", "atoms_within_3.5_Å_of_the_moving_O_xyz": "O 0.00 0.00 0.00; Zn 0.96 0.76 -1.53; Zn 1.39 -1.29 0.55; Zn -1.50 -1.63 -0.20; Ga -1.23 2.12 -0.04; O -0.66 1.79 -1.85; O 0.09 -2.80 -0.31; O -1.77 1.68 1.69; O 2.22 -0.26 1.97; O 0.34 -0.50 -3.04; Zn 0.70 -2.19 -2.09; O -2.54 -0.91 -1.61; O 2.54 -1.50 -1.36; O -3.00 -0.88 1.04; In -1.93 -0.30 2.71", "imaginary_wavenumber_cm⁻¹": 78}, "end": {"it_is": "an oxide ion", "its_anions": [{"atom": "O", "its_metals_(and_how_many_O_each_has)": "Zn at 1.89 Å (4 O), Zn at 1.99 Å (4 O), Zn at 2.01 Å (4 O), Zn at 2.03 Å (4 O)", "Bader_charge_e": -1.27}]}, "end_over_the_start_eV": {"r²SCAN": 0.61, "HSE06": 0.62, "DD-PBE0": 0.6, "HISS": 0.57, "HSE06, relaxed": 0.62}, "barrier_eV": {"r²SCAN": 1.09, "HSE06": 1.19, "DD-PBE0": 1.23, "HISS": 1.37, "HSE06, relaxed": 1.2}, "barrier's_range_across_methods": {"eV": 0.28, "percent_of_their_mean": 23}, "zero-point_change_eV": -0.04, "rates": {"100 °C": {"prefactor_THz": 30.0, "log10_of_the_rate_per_second": {"r²SCAN": -1.2, "HSE06": -2.7, "DD-PBE0": -3.2, "HISS": -5.0, "HSE06, relaxed": -2.7}, "range_in_decades": 3.8}, "250 °C": {"prefactor_THz": 27.0, "log10_of_the_rate_per_second": {"r²SCAN": 3.0, "HSE06": 1.9, "DD-PBE0": 1.6, "HISS": 0.2, "HSE06, relaxed": 1.9}, "range_in_decades": 2.7}, "400 °C": {"prefactor_THz": 26.0, "log10_of_the_rate_per_second": {"r²SCAN": 5.3, "HSE06": 4.5, "DD-PBE0": 4.2, "HISS": 3.2, "HSE06, relaxed": 4.5}, "range_in_decades": 2.1}}}, {"hop": "the spare oxide ion moves on", "the_spare's_place_moves,_whichever_O_takes_it,_by_Å": 4.54, "saddles_on_the_way": 2, "film's_change": {"furthest_move": "O by 2.33 Å", "move_over_0.5_Å": "7 O, 2 Zn and 1 Ga", "bonds_broken": "2 In–O and 8 Zn–O", "bonds_made": "2 In–O and 10 Zn–O"}, "saddle": {"its_unstable_mode_moves_most": "O", "moving_O's_metals": "Ga at 1.82 Å (4 O), Zn at 2.17 Å (5 O), Zn at 2.28 Å (5 O), Zn at 2.36 Å (5 O), In at 2.46 Å (5 O)", "atoms_within_3.5_Å_of_the_moving_O_xyz": "O 0.00 0.00 0.00; Ga 0.28 -1.71 -0.53; Zn -0.35 1.33 -1.68; Zn 2.24 0.21 -0.39; Zn -2.15 0.87 0.41; In 0.10 -0.54 2.40; O -1.13 1.16 2.10; O -0.82 -2.53 0.77; O 1.55 1.81 -1.44; O 2.07 -1.86 0.02; O -1.78 2.36 -0.76; O 1.30 2.51 1.37; O -3.21 -0.76 -0.10; O -0.92 0.11 -3.17; O 0.56 -2.51 -2.13", "imaginary_wavenumber_cm⁻¹": 86}, "end": {"it_is": "an oxide ion", "its_anions": [{"atom": "O", "its_metals_(and_how_many_O_each_has)": "Ga at 1.86 Å (4 O), Zn at 1.92 Å (4 O), In at 2.17 Å (6 O)", "Bader_charge_e": -1.29}]}, "end_over_the_start_eV": {"r²SCAN": 0.93, "HSE06": 0.9, "DD-PBE0": 0.86, "HISS": 0.82, "HSE06, relaxed": 0.9}, "barrier_eV": {"r²SCAN": 1.23, "HSE06": 1.31, "DD-PBE0": 1.3, "HISS": 1.35, "HSE06, relaxed": 1.32}, "barrier's_range_across_methods": {"eV": 0.12, "percent_of_their_mean": 9}, "zero-point_change_eV": 0.01, "rates": {"100 °C": {"prefactor_THz": 5.5, "log10_of_the_rate_per_second": {"r²SCAN": -3.9, "HSE06": -5.0, "DD-PBE0": -4.8, "HISS": -5.5, "HSE06, relaxed": -5.0}, "range_in_decades": 1.6}, "250 °C": {"prefactor_THz": 6.0, "log10_of_the_rate_per_second": {"r²SCAN": 0.9, "HSE06": 0.1, "DD-PBE0": 0.3, "HISS": -0.2, "HSE06, relaxed": 0.1}, "range_in_decades": 1.1}, "400 °C": {"prefactor_THz": 6.3, "log10_of_the_rate_per_second": {"r²SCAN": 3.6, "HSE06": 3.0, "DD-PBE0": 3.1, "HISS": 2.7, "HSE06, relaxed": 3.0}, "range_in_decades": 0.9}}}], "barriers_of_the_other_hops_that_were_found,_in_r²SCAN_at_the_lower_cutoff_eV": [1.91, 2.07, 2.24, 2.41, 2.5]}, {"charge": "0", "start": {"it_is": "a peroxide ion", "bonds": ["O–O at 1.495 Å"], "its_anions": [{"atom": "O", "its_metals_(and_how_many_O_each_has)": "Zn at 1.97 Å (4 O), In at 2.19 Å (5 O)", "Bader_charge_e": -0.68}, {"atom": "O", "its_metals_(and_how_many_O_each_has)": "Ga at 1.86 Å (4 O), Zn at 2.13 Å (5 O), Zn at 2.23 Å (5 O)", "Bader_charge_e": -0.73}]}, "other_charges'_lowest_forms,_with_electrons_at_the_conduction_edge": {"−1": {"away_Å": 1.2, "over_this_start,_with_that_move_but_no_barrier_eV": {"r²SCAN": -0.8, "HSE06": -0.74, "DD-PBE0": -1.16, "HISS": -1.01, "HSE06, relaxed": -0.77}}, "−2": {"away_Å": 1.7, "over_this_start,_with_that_move_but_no_barrier_eV": {"r²SCAN": -2.11, "HSE06": -2.5, "DD-PBE0": -3.37, "HISS": -3.25, "HSE06, relaxed": -2.52}}}, "search": "36 relaxations at neighbouring places, 9 NEBs and 11 saddles, some of which may be the same", "hops": [{"hop": "the O–O bond passes to another pair of O", "saddles_on_the_way": 1, "film's_change": {"furthest_move": "O by 1.88 Å", "move_over_0.5_Å": "1 O and 1 Ga", "bonds_broken": "1 Zn–O", "bonds_made": "1 Ga–O and 1 Zn–O"}, "saddle": {"its_unstable_mode_moves_most": "O", "bonds": ["O–O at 1.884 Å", "O–O at 1.974 Å"], "its_anions": [{"atom": "O", "its_metals_(and_how_many_O_each_has)": "Ga at 1.95 Å (4 O), Zn at 1.96 Å (4 O), Zn at 2.03 Å (4 O)", "Bader_charge_e": -0.99}, {"atom": "O", "its_metals_(and_how_many_O_each_has)": "Zn at 1.94 Å (4 O), In at 2.23 Å (5 O)", "Bader_charge_e": -0.63}, {"atom": "O", "its_metals_(and_how_many_O_each_has)": "Ga at 1.79 Å (4 O), Zn at 2.00 Å (5 O), Zn at 2.06 Å (5 O)", "Bader_charge_e": -1.07}], "moving_O's_metals": "Zn at 1.94 Å (4 O), In at 2.23 Å (5 O)", "atoms_within_3.5_Å_of_the_moving_O_xyz": "O 0.00 0.00 0.00; O 0.53 1.66 0.72; Zn 1.55 -0.20 -1.15; O -1.38 -0.74 -1.21; In -0.64 -1.26 1.73; O -1.99 0.42 1.41; O 0.68 1.23 -2.16; Zn 2.12 0.84 1.67; Ga -1.08 1.95 1.78; Zn -1.24 0.74 -2.54; Zn 0.49 2.82 -0.86; Zn -2.99 0.17 -0.32; O 1.00 -0.21 2.87; O 3.04 -0.16 0.30; Ga -1.40 -2.47 -1.68", "imaginary_wavenumber_cm⁻¹": 377}, "end": {"it_is": "a peroxide ion", "bonds": ["O–O at 1.467 Å"], "its_anions": [{"atom": "O", "its_metals_(and_how_many_O_each_has)": "Zn at 1.92 Å (4 O), Ga at 2.01 Å (5 O)", "Bader_charge_e": -0.7}, {"atom": "O", "its_metals_(and_how_many_O_each_has)": "Zn at 1.99 Å (4 O), Zn at 2.01 Å (4 O), In at 2.34 Å (5 O)", "Bader_charge_e": -0.7}]}, "end_over_the_start_eV": {"r²SCAN": 1.07, "HSE06": 1.17, "DD-PBE0": 1.19, "HISS": 1.3, "HSE06, relaxed": 1.17}, "barrier_eV": {"r²SCAN": 1.76, "HSE06": 2.26, "DD-PBE0": 2.38, "HISS": 2.71, "HSE06, relaxed": 2.25}, "barrier's_range_across_methods": {"eV": 0.95, "percent_of_their_mean": 42}, "zero-point_change_eV": -0.05, "rates": {"100 °C": {"prefactor_THz": 25.0, "log10_of_the_rate_per_second": {"r²SCAN": -10.3, "HSE06": -17.2, "DD-PBE0": -18.7, "HISS": -23.2, "HSE06, relaxed": -17.0}, "range_in_decades": 12.9}, "250 °C": {"prefactor_THz": 20.0, "log10_of_the_rate_per_second": {"r²SCAN": -3.6, "HSE06": -8.5, "DD-PBE0": -9.6, "HISS": -12.8, "HSE06, relaxed": -8.4}, "range_in_decades": 9.2}, "400 °C": {"prefactor_THz": 18.0, "log10_of_the_rate_per_second": {"r²SCAN": 0.1, "HSE06": -3.7, "DD-PBE0": -4.5, "HISS": -7.0, "HSE06, relaxed": -3.6}, "range_in_decades": 7.1}}}], "barriers_of_the_other_hops_that_were_found,_in_r²SCAN_at_the_lower_cutoff_eV": [2.1, 2.26], "notes": ["r²SCAN's search found a way at about 0.88 eV on which its charge or spin doesn't stay in place, and which isn't counted.", "In r²SCAN, HSE06, DD-PBE0, HISS and relaxed HSE06, another charge's lowest form lies under the top of every hop that was found, so it may sooner change its charge in a film that has free electrons. Doing so in place may take more."]}], "note_on_the_runs": "A run of rough relaxations has up to four, with the time of all and the steps of the longest.", "run_times": ["rough r²SCAN relaxations of a search, in our DFT code, 21 runs (155 atoms): 174 to 2,575 s each on 4 vCPUs (AMD EPYC, Intel Xeon).", "rough r²SCAN bands, with their saddles and descents, in our DFT code, 32 runs (155 atoms): 190 to 5,575 s each on 4 vCPUs (AMD EPYC, Intel Xeon).", "r²SCAN saddle search and single point, in our DFT code, 3 runs (155 atoms): 436 to 680 s each on 8 vCPUs (AMD EPYC, Intel Xeon).", "single points in HSE06, DD-PBE0, HISS, with the search for lower states, in our DFT code, 6 runs (155 atoms): 36 to 49 s each on one H100.", "HSE06 saddle search and single point, in our DFT code, 3 runs (155 atoms): 24 to 39 s each on one H100.", "r²SCAN relaxation and single point, in our DFT code, 3 runs (155 atoms): 209 to 516 s each on 8 vCPUs (AMD EPYC, Intel Xeon).", "HSE06 relaxation and single point, in our DFT code, 3 runs (155 atoms): 22 to 34 s each on one H100.", "the whole cell's rough r²SCAN force constants, by finite differences, in our DFT code, 5 runs (155 atoms): 149 to 178 s each on one H100."]}